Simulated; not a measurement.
{"title": "Diffusion of Pd through TaC, as an interstitial", "series": ["Guests in TaC, between the sites", "Pd in conducting carbides, between the sites"], "method": "Plane-wave PAW DFT in our DFT code, in a neutral periodic cell of the ideal crystal, of fixed size, at 0 K, with no zero-point energy or spin–orbit coupling. The learned potential PET-OMat-S 1.0 proposed starting structures, and gives none of the values. r²SCAN relaxed them with quicker settings: a 2×2×2 k-mesh, a smearing of 0.2 eV, coarser grids, larger cores for a host's late metals, and plane waves that fade out around 390 eV. r²SCAN's energies are single points at those structures, on a 5×5×5 mesh (interpolated from a coarser one) with that cutoff at 390 eV and a search for lower electronic and magnetic states, and are extrapolated from a smearing of 0.1 eV to none. PBEsol, RPBE and optB86b-vdW gave single points on the coarse mesh, with spin only where r²SCAN has moments and with those structures stretched to each one's own lattice, and take r²SCAN's correction for the mesh. Tantalum has 13 valence electrons.", "search": "The potential found 10 forms and tried 66 paths between them. r²SCAN then made 14 relaxations, screened the saddles that could matter by single points, and made 11 climbing-image elastic bands, from bent starts. No saddle's vibrations were calculated. The search lets the guest push out a host atom that stays near, but adds no other defect to the ideal crystal. This is diffusion through the perfect lattice, while in a real film grain boundaries are often much faster.", "definitions": "The migration barrier is the highest saddle of the lowest path found on which the guest can travel without end, over the defect's lowest form. The highest saddle over the guest's own element is the solution energy plus the barrier. The guest comes from face-centred cubic Pd. The host's formation energy takes its carbon from diamond. A relaxation volume is by how much the defect would swell a free crystal, and directions are on the conventional cell's three axes.", "known_errors": "Interstitials' barriers in compounds haven't been checked against measurements. In tests, a final mesh 1.6 times as dense moved 9 barriers by 0.01 eV on average (0.4% of their size, and 0.03 eV at most), and 21 vacancies' formation energies by 0.03 eV on average (1.4% of their size, and 0.13 eV at most). Cells of twice the size moved 14 barriers by 0.09 eV on average (3.0% of their size, and 0.39 eV at most), and 12 vacancies' formation energies by 0.07 eV on average (2.3% of their size, and 0.29 eV at most). VASP in our DFT code's place moved 7 barriers by 0.01 eV on average (0.3% of their size, and 0.02 eV at most), and 4 vacancies' formation energies by 0.01 eV on average (0.3% of their size, and 0.02 eV at most). The search can miss a lower path or form. Of 53 routes that a test searched again, twice as hard and with other potentials, 4 ended with a saddle or a resting form over 0.1 eV lower, and 2 with one that much higher, by up to 23% of the barrier. ", "host": {"name": "TaC", "structure": "rock salt", "space_group": "Fm-3m (225)", "r²SCAN lattice constants, Å": [4.462, 4.462, 4.462], "r²SCAN bulk modulus, GPa": 336, "supercell": "128 sites, at least 12.62 Å from their images", "formation energy, eV per atom": {"r²SCAN": -0.74, "PBEsol": -0.68, "RPBE": -0.65, "optB86b-vdW": -0.7}, "r²SCAN mean Bader charges, e": {"Ta": 2.01, "C": -2.01}, "r²SCAN chemical potentials, in eV from the pure elements'": {"Ta-rich (where C vacancies cost nothing)": {"Ta": -0.85, "C": -0.63}, "C-rich": {"Ta": -1.48, "C": 0.0}}}, "values": {"migration barrier, eV": {"r²SCAN": 2.15, "PBEsol": 2.52, "RPBE": 2.27, "optB86b-vdW": 2.37}, "solution energy, eV": {"r²SCAN": 8.61, "PBEsol": 8.39, "RPBE": 8.29, "optB86b-vdW": 8.38}, "highest saddle over the guest's own element, eV": {"r²SCAN": 10.76, "PBEsol": 10.91, "RPBE": 10.56, "optB86b-vdW": 10.74}, "directions": "That barrier is for travel in all three dimensions.", "with the guest never resting on a host atom's site": {"lowest such form over the lowest of all, eV": {"r²SCAN": 0.18, "PBEsol": 0.53, "RPBE": 0.38, "optB86b-vdW": 0.46}, "migration barrier from that form, eV": {"r²SCAN": 1.97, "PBEsol": 1.99, "RPBE": 1.88, "optB86b-vdW": 1.91}}, "agreement": "r²SCAN, PBEsol, RPBE and optB86b-vdW put the migration barrier from 2.15 to 2.52 eV, a spread of 17% of r²SCAN's value."}, "rates": {"about": "Each is log₁₀ of a rate in s⁻¹, as ν exp(−E/kT) with that functional's energy. ν is 4.1 THz, the frequency in a sine-shaped well of the limiting hop's r²SCAN height, length and mass. That leaves out the entropy and the number of equivalent hops, which can add two or more decades, and an error of 0.1 eV is 0.75 decades at 400 °C.", "one interstitial's passages over the highest saddle": {"100 °C": {"r²SCAN": -16.4, "PBEsol": -21.4, "RPBE": -18.0, "optB86b-vdW": -19.4}, "400 °C": {"r²SCAN": -3.5, "PBEsol": -6.2, "RPBE": -4.4, "optB86b-vdW": -5.1}, "800 °C": {"r²SCAN": 2.5, "PBEsol": 0.8, "RPBE": 2.0, "optB86b-vdW": 1.5}}}, "the lowest form, in r²SCAN": {"form": "The guest is on a site of C, 0.01 Å from its centre. An atom of C (2.0 Å from the guest) lies off the sites, 1.43 Å from an atom of C.", "guest's nearest atoms' distances, Å": {"C": [2.04], "Ta": [2.47, 2.47, 2.47, 2.48, 2.54, 2.54]}, "guest's Bader charge, e": -0.95, "guest's Bader volume, Å³": 15.6, "guest's moment, μB": 0.0, "relaxation volume, Å³": 22.1, "atoms around the guest (x y z from it, Å)": "C 1.36 0.67 1.36; Ta -0.02 -2.47 -0.02; Ta -2.47 -0.01 -0.03; Ta -0.03 -0.01 -2.47; Ta 0.06 2.47 0.06; Ta -0.17 -0.11 2.54; Ta 2.54 -0.11 -0.17; C -2.23 2.23 0.00; C 0.01 2.23 -2.23; C 2.24 -0.04 2.24; C -2.24 -2.25 -0.01; C -0.01 -2.25 -2.24; C -2.25 -0.01 -2.25; C -0.01 -2.25 2.25; C 2.25 -2.25 -0.01; C -2.29 -0.02 2.25; C 2.25 -0.02 -2.29; C 2.31 2.33 -0.08; C -0.08 2.33 2.32"}, "the highest saddle, in r²SCAN": {"on a hop in which": "the guest moves 2.21 Å", "guest's nearest atoms' distances, Å": {"C": [1.95, 1.95], "Ta": [2.25, 2.25]}, "guest's Bader charge, e": -0.32, "guest's Bader volume, Å³": 12.7, "guest's moment, μB": 0.0, "relaxation volume, Å³": 25.4, "atoms around the guest (x y z from it, Å)": "C -0.01 -1.37 -1.39; C 0.01 1.39 1.38; Ta 0.00 -1.59 1.59; Ta 0.00 1.59 -1.59; Ta -2.21 -1.15 -1.16; Ta 2.21 1.16 1.15; Ta 2.21 -1.14 -1.15; Ta -2.21 1.15 1.14; C 2.20 -1.16 1.17; C -2.20 -1.17 1.17; C 2.20 1.17 -1.17; C -2.20 1.17 -1.17"}, "path": {"about": "Energies here are r²SCAN's with the quicker settings, over form A, which is the lowest with the final ones. These hops can be repeated without end, and each round advances the guest by 1.58 Å along [0 1 -1] on average.", "forms": {"A": {"energy, eV": 0.0, "form": "The guest is on a site of C, 0.01 Å from its centre. An atom of C (2.0 Å from the guest) lies off the sites, 1.43 Å from an atom of C."}, "B": {"energy, eV": 0.27, "form": "The guest lies off the sites, 1.93 Å from the nearest."}}, "hops": [{"from": "B", "to": "B", "in which": "the guest moves 2.21 Å", "top, eV": 2.09}]}, "run_times": ["r²SCAN relaxation of the perfect supercell, in our DFT code (128 atoms): 65 s on 16 vCPUs (AMD EPYC).", "r²SCAN single points at the full cutoff, on the fine mesh with a search for lower electronic states, and on the coarse mesh, in our DFT code (128 atoms): 639 s on 16 vCPUs (AMD EPYC).", "single points in PBEsol, RPBE, optB86b-vdW, in our DFT code (128 atoms): 100 s on 8 vCPUs (AMD EPYC).", "relaxations of a reference crystal or molecule in each functional, in our DFT code, 8 runs (1 to 8 atoms): 4 to 12 s each on 8 vCPUs (AMD EPYC, Intel Xeon).", "a search for forms and paths with the learned potential PET-OMat-S 1.0, which only proposes structures (129 atoms): 837 s on 8 vCPUs (AMD EPYC).", "a stretch of the search for the lowest path, which is many r²SCAN relaxations and elastic bands, in our DFT code (129 atoms): 286 s on one H100.", "r²SCAN single points at the full cutoff, on the fine mesh with a search for lower electronic states, and on the coarse mesh, in our DFT code, 4 runs (129 atoms): 27 to 34 s each on one H100.", "single points in PBEsol, RPBE, optB86b-vdW, in our DFT code (129 atoms): 27 s on one H100."]}